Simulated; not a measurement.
{"material": "Fm-3m YN(100) on Immm Na₂PtO₂(001)", "family": "junctions of semiconductors and insulators", "design": {"substrate": "Na2PtO2", "film": "YN", "fit": 1}, "method": "One abrupt interface between two stoichiometric slabs in vacuum, at 0 K, with the film strained to the substrate. Indices are on the axes of each space group's standard setting. Each crystal was relaxed beforehand in r²SCAN+rVV10 in VASP. The learned potential PET-MAD ranked its faces and endings, and with D3 chose the arrangement, and but for magnetic metals and some other magnets set the film's thinning and inner displacements and each slab's far face, which DFT holds as they are. r²SCAN+rVV10 in our DFT code (PAW, 480 eV, dipole correction) relaxed up to 6 Å on each side of the interface, and the same atoms of each slab alone, for up to three pairs of endings. The values are those of the pair with the highest work of separation less the cost of its two cuts, which is the potential's less what the bare slabs gain in DFT. Band edges are those of the unstrained bulk crystals in HSE06, plus any spin–orbit shift from r²SCAN in VASP, lined up by the atoms' potentials in each slab's middle, and followed to the interface along any field there.", "check_against_measurements": {"summary": "The valence offsets were compared with published measurements on 103 pairs, whatever face was measured, and the conduction offsets on 40, many of them derived from measured gaps. They were 0.91 and 0.93 eV off (root mean square). Half of the valence offsets were within 0.38 eV, but 19 missed by over 1 eV, and the worst by 3.9 eV. Sorted afterwards, those with a face that is said to be made neutral by a partly filled plane, or with a warning of a field, did no better than predicting no change, and those with a gap of over 6 eV were about 1.2 eV off. The work and the dipole are unchecked. About a fifth of the library was added after this comparison: most of its magnets, ordered alloys and semimetals, every crystal of over 24 atoms, and those with Pr, Nd or a noble gas.", "properties": {"valence offset": {"bar": "missed, with a mean error in a change of 0.92 eV, against a bar of 0.35 and 1.76 for predicting no change", "least_change_taken_as_resolved": "0.95 eV"}, "conduction offset": {"bar": "missed, with a mean error in a change of 0.70 eV, against a bar of 0.35 and 1.42 for predicting no change", "least_change_taken_as_resolved": "0.95 eV"}}}, "known_limit": "Our DFT code often warns that a k-mesh, which is shifted off Γ, lacks the crystal's symmetry. For 107 bulk crystals with that warning, the HSE06 gaps were within 0.1 eV of VASP's. Its effect on the slabs is untested.", "warnings": ["Nothing tests how far the two crystals would react in time, or whether this interface could be grown. Other faces, endings or oxygen contents can give very different values."], "substrate": {"formula": "Na2PtO2", "space_group": "Immm", "lattice_lengths_A": [3.136, 4.539, 9.351], "face": "(001)", "cells_in_the_ending": 1, "outer_planes_before_relaxing": "Na, O at 0.3 Å, Pt at 1.6 Å, O at 3.0 Å", "on_the_relaxed_bare_face": "each element's outermost atom lies at a depth of 0.0 Å for Na, 0.2 Å for O and 1.5 Å for Pt", "hse06_gap_eV": 3.19, "r2scan_rvv10_gap_without_spin_orbit_coupling_eV": 1.97, "spin_orbit_coupling_included": true, "bare_ionisation_energy_eV": 3.62, "bare_electron_affinity_eV": 0.43}, "film": {"formula": "YN", "space_group": "Fm-3m", "lattice_lengths_A": [4.887, 4.887, 4.887], "face": "(100)", "cells_in_the_ending": 1, "outer_planes_before_relaxing": "YN, YN at 2.4 Å", "on_the_relaxed_bare_face": "each element's outermost atom lies at a depth of 0.0 Å for Y and 0.0 Å for N", "note": "The lattice lengths are the unstrained crystal's, and the bare levels the strained film's.", "hse06_gap_eV": 1.06, "r2scan_rvv10_gap_without_spin_orbit_coupling_eV": 0.55, "spin_orbit_coupling_included": true, "bare_ionisation_energy_eV": 3.94, "bare_electron_affinity_eV": 2.87}, "fit": "6 cells of YN(100) on 5 of Na₂PtO₂(001), with [01-3] along [2-10], in 71.2 Å² and 220 atoms; the film is strained by +1.5% and −2.1% in the plane and +0.4% along its normal", "values": {"valence_offset_eV": 1.0, "conduction_offset_eV": -1.12, "work_of_separation_J_per_m2": 0.65, "shortest_distance_across_A": 2.51, "interface_dipole_eV": 1.32, "alignment": "straddling (type I), with the lower conduction edge in YN and the higher valence edge in YN"}, "standard_errors": {}, "definitions": {"valence_offset_eV": "The film's valence edge less the substrate's.", "conduction_offset_eV": "The film's conduction edge less the substrate's.", "work_of_separation_J_per_m2": "The energy to part the interface into two relaxed slabs, with the film still strained.", "shortest_distance_across_A": "The shortest distance between an atom of the substrate and one of the film.", "interface_dipole_eV": "How far joining raises the film's levels against the substrate's, from where a common vacuum level puts them."}, "search": ["the learned potential PET-MAD, with D3's dispersion, relaxed 32 placings, and has a work of separation of 0.87 J/m² for this one", "Na₂PtO₂ ends, before relaxing and in one cell of its face, in Na, O at 0.3 Å, Pt at 1.6 Å, O at 3.0 Å", "YN ends, before relaxing and in one cell of its face, in YN, YN at 2.4 Å"], "other_endings": [], "bonding": "shortest distance across 2.51 Å (N–Na, the film's atom first); contacts within 1.17 times their covalent radii and 0.7 Å of both atoms' shortest: N–Na 2.8 per nm² at 2.51–2.52 Å, Y–O 5.6 per nm² at 2.56–2.79 Å, Y–Na 8.4 per nm² at 2.96–3.20 Å", "structure": {"cell_A": [[-6.272, 4.539, 0.0], [-3.136, -9.078, 0.0], [0.0, 0.0, 56.0]], "symbols": "Na O Pt O Na Na O Pt O Na Na O Pt O Na Na O Pt O Na Na O Pt O Na Na O Pt O Na Na O Pt O Na Na O Pt O Na Na O Pt O Na Na O Pt O Na Na O Pt O Na Na O Pt O Na Na O Pt O Na Na O Pt O Na Na O Pt O Na Na O Pt O Na Na O Pt O Na Na O Pt O Na Na O Pt O Na Na O Pt O Na Y N Y N Y N Y N Y N Y N Y N Y N Y N Y N Y N Y N Y N Y N Y N Y N Y N Y N Y N Y N Y N Y N Y N Y N Y N Y N Y N Y N Y N Y N Y N Y N Y N Y N Y N Y N Y N Y N Y N Y N Y N Y N Y N Y N Y N Y N Y N Y N Y N Y N Y N Y N Y N Y N Y N Y N Y N Y N Y N Y N", "substrate_atoms": 100, "positions_from_the_learned_potential_A": [[-3.14, 0.01, 7.25], [-6.27, -2.26, 7.42], [-4.7, -2.27, 8.72], [-6.27, -2.27, 10.05], [-6.27, -4.54, 10.44], [-4.7, -2.27, 11.79], [-4.7, -0.0, 12.14], [-6.27, -0.0, 13.47], [-4.7, -0.0, 14.79], [-4.7, -2.27, 15.11], [-3.14, -0.0, 16.5], [-6.27, -2.27, 16.82], [-4.7, -2.27, 18.14], [-3.14, -2.26, 19.47], [-6.25, -4.53, 19.75], [-4.7, -2.31, 21.15], [-4.73, -0.07, 21.71], [-6.29, -4.58, 22.77], [-4.83, -4.66, 24.2], [-4.82, -2.45, 24.29], [-6.27, -4.53, 7.25], [-6.27, 2.28, 7.42], [-4.7, 2.27, 8.72], [-6.27, 2.27, 10.05], [-6.27, 0.0, 10.44], [-4.7, 2.27, 11.79], [-7.84, -4.54, 12.14], [-6.27, 4.54, 13.47], [-7.84, -4.54, 14.79], [-4.7, 2.27, 15.11], [-6.27, -4.54, 16.5], [-6.27, 2.27, 16.82], [-4.7, 2.27, 18.14], [-3.14, 2.26, 19.46], [-6.26, 0.0, 19.88], [-4.7, 2.25, 21.14], [-7.83, -4.54, 21.42], [-6.26, 0.0, 23.07], [-4.62, -0.13, 24.34], [-4.37, 2.21, 24.2], [-3.14, -9.07, 7.25], [-3.13, -2.26, 7.42], [-1.56, -2.27, 8.72], [-3.13, -2.27, 10.05], [-3.14, -4.54, 10.44], [-1.56, -2.27, 11.79], [-1.57, -0.0, 12.14], [-3.14, -0.0, 13.47], [-1.57, -0.0, 14.79], [-1.57, -2.27, 15.11], [-0.0, -0.0, 16.5], [-3.14, -2.27, 16.82], [-1.57, -2.27, 18.14], [-6.27, 2.26, 19.47], [-3.1, -4.52, 19.82], [-1.57, -2.22, 21.15], [-1.64, 0.05, 21.52], [-3.15, -4.5, 22.96], [-1.63, -4.39, 24.35], [-1.4, -2.05, 24.29], [-3.14, -4.53, 7.25], [-6.27, -6.8, 7.42], [-4.7, -6.81, 8.72], [-6.27, -6.81, 10.05], [-3.14, 0.0, 10.44], [-4.7, -6.81, 11.79], [-4.7, -4.54, 12.14], [-6.27, -4.54, 13.47], [-4.7, -4.54, 14.79], [-4.7, -6.81, 15.11], [-3.14, -4.54, 16.5], [-3.14, 2.27, 16.82], [-4.7, -6.81, 18.14], [-3.13, -6.79, 19.46], [-3.16, -0.01, 19.81], [-4.7, -6.8, 21.05], [-4.62, -4.58, 21.54], [-3.1, -0.03, 22.95], [-1.44, 0.15, 24.18], [-4.68, -6.79, 23.91], [-6.27, 0.01, 7.25], [-3.13, -6.8, 7.42], [-7.84, -2.27, 8.72], [-3.13, -6.81, 10.05], [-0.0, 0.0, 10.44], [-7.83, -2.27, 11.79], [-7.84, -0.0, 12.14], [-3.14, -4.54, 13.47], [-7.84, -0.0, 14.79], [-7.84, -2.27, 15.11], [-6.27, -0.0, 16.5], [-3.14, -6.81, 16.82], [-7.84, -2.27, 18.14], [-6.27, -2.24, 19.47], [-0.01, 0.0, 19.75], [-7.83, -2.25, 21.13], [-7.8, 0.08, 21.71], [-9.38, -4.5, 22.76], [-7.84, -4.54, 24.04], [-8.09, -2.21, 24.16], [-6.26, 0.04, 48.75], [-2.35, -3.74, 48.71], [-3.91, -0.72, 46.36], [-6.27, 0.04, 46.38], [-6.26, 0.04, 43.91], [-7.05, -2.23, 43.91], [-2.34, -3.74, 41.46], [-6.26, 0.04, 41.46], [-6.26, 0.04, 39.0], [-5.48, 2.31, 39.0], [-3.91, -0.71, 36.55], [-6.26, 0.04, 36.55], [-6.26, 0.04, 34.1], [-7.05, -2.23, 34.1], [-3.91, -0.71, 31.65], [-6.26, 0.04, 31.65], [-6.26, 0.04, 29.23], [-5.48, 2.32, 29.22], [-3.99, -0.63, 26.62], [-6.26, 0.05, 26.97], [-7.83, -4.5, 48.75], [-3.91, -8.28, 48.71], [-5.48, -5.26, 46.36], [-7.83, -4.5, 46.38], [-7.83, -4.5, 43.91], [-5.48, 2.31, 43.91], [-3.91, -8.28, 41.46], [-7.83, -4.5, 41.46], [-7.83, -4.5, 39.0], [-7.05, -2.23, 39.0], [-5.48, -5.25, 36.55], [-7.83, -4.5, 36.55], [-7.83, -4.5, 34.1], [-5.48, 2.31, 34.1], [-5.48, -5.25, 31.65], [-7.83, -4.5, 31.65], [-7.83, -4.5, 29.22], [-7.05, -2.23, 29.22], [-5.49, -5.19, 26.63], [-7.83, -4.49, 26.96], [-3.13, -6.01, 48.75], [-5.48, -5.26, 48.71], [-7.04, -2.23, 46.36], [-3.13, -6.01, 46.38], [-3.13, -6.01, 43.91], [-3.91, -8.28, 43.91], [-5.48, -5.25, 41.46], [-3.13, -6.01, 41.46], [-3.13, -6.01, 39.0], [-2.34, -3.74, 39.0], [-7.05, -2.23, 36.55], [-3.13, -6.01, 36.55], [-3.13, -6.01, 34.1], [-3.91, -8.28, 34.1], [-7.05, -2.23, 31.65], [-3.13, -6.01, 31.65], [-3.17, -6.01, 29.14], [-2.36, -3.76, 29.19], [-7.04, -2.24, 26.96], [-3.12, -6.1, 26.77], [-4.7, -2.99, 48.75], [-7.05, -2.23, 48.71], [-2.34, -3.74, 46.36], [-4.7, -2.98, 46.38], [-4.69, -2.98, 43.91], [-5.48, -5.25, 43.91], [-7.05, -2.23, 41.46], [-4.69, -2.98, 41.46], [-4.69, -2.98, 39.0], [-3.91, -0.71, 39.0], [-2.34, -3.74, 36.55], [-4.69, -2.98, 36.55], [-4.69, -2.98, 34.1], [-5.48, -5.25, 34.1], [-2.34, -3.74, 31.65], [-4.69, -2.98, 31.65], [-4.64, -2.99, 29.15], [-3.89, -0.7, 29.19], [-2.27, -3.83, 26.63], [-4.72, -2.9, 26.79], [-1.56, -1.47, 48.75], [-3.91, -0.72, 48.71], [-5.48, 2.31, 46.36], [-1.56, -1.47, 46.38], [-1.56, -1.47, 43.91], [-2.34, -3.74, 43.91], [-3.91, -0.71, 41.46], [-1.56, -1.47, 41.46], [-1.56, -1.47, 39.0], [-3.91, -8.28, 39.0], [-5.48, 2.31, 36.55], [-1.56, -1.47, 36.55], [-1.56, -1.47, 34.1], [-2.34, -3.74, 34.1], [-5.48, 2.31, 31.65], [-1.56, -1.47, 31.65], [-1.61, -1.47, 29.15], [-3.94, -8.29, 29.17], [-5.49, 2.32, 26.96], [-1.53, -1.56, 26.79], [-3.13, 1.55, 48.75], [-5.48, 2.31, 48.71], [-3.91, -8.28, 46.36], [-3.13, 1.56, 46.38], [-3.13, 1.56, 43.91], [-3.91, -0.71, 43.91], [-5.48, 2.31, 41.46], [-3.13, 1.56, 41.46], [-3.13, 1.56, 39.0], [-5.48, -5.25, 39.0], [-3.91, -8.28, 36.55], [-3.13, 1.56, 36.55], [-3.13, 1.56, 34.1], [-3.91, -0.71, 34.1], [-3.91, -8.28, 31.65], [-3.13, 1.56, 31.65], [-3.08, 1.55, 29.14], [-5.45, -5.24, 29.18], [-3.9, -8.35, 26.65], [-3.15, 1.64, 26.76]], "relaxed_positions_A": [[-3.14, 0.01, 7.25], [-6.27, -2.26, 7.42], [-4.7, -2.27, 8.72], [-6.27, -2.27, 10.05], [-6.27, -4.54, 10.44], [-4.7, -2.27, 11.79], [-4.7, 0.0, 12.14], [-6.27, 0.0, 13.47], [-4.7, 0.0, 14.79], [-4.7, -2.27, 15.11], [-3.14, 0.0, 16.5], [-6.27, -2.27, 16.82], [-4.7, -2.27, 18.14], [-3.14, -2.27, 19.46], [-6.24, -4.54, 19.75], [-4.7, -2.31, 21.18], [-4.74, -0.07, 21.65], [-6.28, -4.58, 22.74], [-4.81, -4.65, 24.14], [-4.82, -2.46, 24.36], [-6.27, -4.53, 7.25], [-6.27, 2.28, 7.42], [-4.7, 2.27, 8.72], [-6.27, 2.27, 10.05], [-6.27, 0.0, 10.44], [-4.7, 2.27, 11.79], [-7.84, -4.54, 12.14], [-6.27, 4.54, 13.47], [-7.84, -4.54, 14.79], [-4.7, 2.27, 15.11], [-6.27, -4.54, 16.5], [-6.27, 2.27, 16.82], [-4.7, 2.27, 18.14], [-3.14, 2.26, 19.45], [-6.27, 0.0, 19.88], [-4.7, 2.25, 21.16], [-7.83, -4.54, 21.39], [-6.27, 0.01, 23.03], [-4.61, -0.14, 24.29], [-4.36, 2.2, 24.27], [-3.14, -9.07, 7.25], [-3.13, -2.26, 7.42], [-1.56, -2.27, 8.72], [-3.13, -2.27, 10.05], [-3.14, -4.54, 10.44], [-1.56, -2.27, 11.79], [-1.57, 0.0, 12.14], [-3.14, 0.0, 13.47], [-1.57, 0.0, 14.79], [-1.57, -2.27, 15.11], [0.0, 0.0, 16.5], [-3.14, -2.27, 16.82], [-1.57, -2.27, 18.14], [-6.27, 2.25, 19.46], [-3.09, -4.53, 19.82], [-1.57, -2.22, 21.18], [-1.63, 0.05, 21.48], [-3.15, -4.51, 22.91], [-1.64, -4.38, 24.29], [-1.41, -2.05, 24.36], [-3.14, -4.53, 7.25], [-6.27, -6.8, 7.42], [-4.7, -6.81, 8.72], [-6.27, -6.81, 10.05], [-3.14, 0.0, 10.44], [-4.7, -6.81, 11.79], [-4.7, -4.54, 12.14], [-6.27, -4.54, 13.47], [-4.7, -4.54, 14.79], [-4.7, -6.81, 15.11], [-3.14, -4.54, 16.5], [-3.14, 2.27, 16.82], [-4.7, -6.81, 18.14], [-3.13, -6.79, 19.45], [-3.18, -0.01, 19.82], [-4.7, -6.8, 21.1], [-4.63, -4.58, 21.49], [-3.11, -0.02, 22.9], [-1.46, 0.14, 24.12], [-4.68, -6.79, 24.09], [-6.27, 0.01, 7.25], [-3.13, -6.8, 7.42], [-7.84, -2.27, 8.72], [-3.13, -6.81, 10.05], [-0.0, 0.0, 10.44], [-7.83, -2.27, 11.79], [-7.84, 0.0, 12.14], [-3.14, -4.54, 13.47], [-7.84, 0.0, 14.79], [-7.84, -2.27, 15.11], [-6.27, 0.0, 16.5], [-3.14, -6.81, 16.82], [-7.84, -2.27, 18.14], [-6.27, -2.25, 19.46], [-0.02, 0.0, 19.75], [-7.84, -2.25, 21.16], [-7.8, 0.08, 21.66], [-9.39, -4.49, 22.73], [-7.84, -4.55, 24.0], [-8.12, -2.21, 24.24], [-6.27, 0.03, 48.79], [-2.35, -3.75, 48.75], [-3.91, -0.72, 46.41], [-6.27, 0.04, 46.42], [-6.26, 0.04, 43.95], [-7.05, -2.23, 43.95], [-2.34, -3.74, 41.5], [-6.26, 0.04, 41.5], [-6.26, 0.04, 39.05], [-5.48, 2.31, 39.05], [-3.91, -0.72, 36.59], [-6.26, 0.04, 36.59], [-6.26, 0.04, 34.14], [-7.05, -2.23, 34.14], [-3.91, -0.72, 31.69], [-6.26, 0.04, 31.69], [-6.26, 0.04, 29.28], [-5.48, 2.31, 29.26], [-3.98, -0.64, 26.72], [-6.26, 0.04, 27.0], [-7.83, -4.5, 48.79], [-3.92, -8.29, 48.75], [-5.48, -5.26, 46.41], [-7.84, -4.5, 46.42], [-7.83, -4.5, 43.95], [-5.48, 2.31, 43.95], [-3.91, -8.28, 41.5], [-7.83, -4.5, 41.5], [-7.83, -4.5, 39.05], [-7.05, -2.23, 39.05], [-5.48, -5.26, 36.59], [-7.83, -4.5, 36.59], [-7.83, -4.5, 34.14], [-5.48, 2.31, 34.14], [-5.48, -5.26, 31.69], [-7.83, -4.5, 31.69], [-7.83, -4.5, 29.28], [-7.05, -2.23, 29.26], [-5.5, -5.2, 26.74], [-7.83, -4.49, 26.99], [-3.13, -6.02, 48.79], [-5.48, -5.26, 48.75], [-7.05, -2.23, 46.41], [-3.13, -6.01, 46.42], [-3.13, -6.01, 43.95], [-3.91, -8.28, 43.95], [-5.48, -5.26, 41.5], [-3.13, -6.01, 41.5], [-3.13, -6.01, 39.05], [-2.34, -3.74, 39.05], [-7.05, -2.23, 36.59], [-3.13, -6.01, 36.59], [-3.13, -6.01, 34.14], [-3.91, -8.28, 34.14], [-7.05, -2.23, 31.69], [-3.13, -6.01, 31.69], [-3.17, -6.01, 29.22], [-2.37, -3.76, 29.22], [-7.04, -2.24, 27.01], [-3.11, -6.1, 26.79], [-4.7, -2.99, 48.79], [-7.05, -2.23, 48.75], [-2.34, -3.75, 46.41], [-4.7, -2.99, 46.42], [-4.7, -2.99, 43.95], [-5.48, -5.26, 43.95], [-7.05, -2.23, 41.5], [-4.7, -2.99, 41.5], [-4.7, -2.99, 39.05], [-3.91, -0.72, 39.05], [-2.34, -3.74, 36.59], [-4.7, -2.99, 36.59], [-4.7, -2.99, 34.14], [-5.48, -5.26, 34.14], [-2.34, -3.74, 31.69], [-4.7, -2.99, 31.69], [-4.65, -2.99, 29.22], [-3.89, -0.7, 29.22], [-2.28, -3.82, 26.72], [-4.72, -2.91, 26.83], [-1.56, -1.48, 48.79], [-3.92, -0.72, 48.75], [-5.48, 2.31, 46.41], [-1.56, -1.47, 46.42], [-1.56, -1.47, 43.95], [-2.34, -3.74, 43.95], [-3.91, -0.72, 41.5], [-1.56, -1.47, 41.5], [-1.56, -1.47, 39.05], [-3.91, -8.28, 39.05], [-5.48, 2.31, 36.59], [-1.56, -1.47, 36.59], [-1.56, -1.47, 34.14], [-2.34, -3.74, 34.14], [-5.48, 2.31, 31.69], [-1.56, -1.47, 31.69], [-1.61, -1.48, 29.22], [-3.95, -8.29, 29.21], [-5.49, 2.32, 27.01], [-1.54, -1.56, 26.83], [-3.13, 1.55, 48.79], [-5.48, 2.31, 48.75], [-3.91, -8.28, 46.41], [-3.13, 1.55, 46.42], [-3.13, 1.55, 43.95], [-3.91, -0.72, 43.95], [-5.48, 2.31, 41.5], [-3.13, 1.55, 41.5], [-3.13, 1.55, 39.05], [-5.48, -5.26, 39.05], [-3.91, -8.28, 36.59], [-3.13, 1.55, 36.59], [-3.13, 1.55, 34.14], [-3.91, -0.72, 34.14], [-3.91, -8.28, 31.69], [-3.13, 1.55, 31.69], [-3.09, 1.55, 29.22], [-5.45, -5.25, 29.21], [-3.89, -8.34, 26.76], [-3.15, 1.64, 26.78]], "largest_force_eV_per_A": 0.069}, "run_times": ["structure search with the learned potential PET-MAD and D3 (220 atoms): 336 s on 16 vCPUs (AMD EPYC).", "r²SCAN+rVV10 potentials and edges of a bulk crystal in our DFT code, 2 runs (2 to 5 atoms): 4 to 5 s each on 16 vCPUs (AMD EPYC).", "HSE06 band edges of a bulk crystal in our DFT code, 2 runs (2 to 5 atoms): 5 to 7 s each on 16 vCPUs (AMD EPYC).", "r²SCAN+rVV10 relaxation of a slab in our DFT code, 3 runs (100 to 220 atoms): 55 to 873 s each on 16 vCPUs (Intel Xeon).", "r²SCAN+rVV10 single point of a slab in our DFT code, 3 runs (100 to 220 atoms): 52 to 659 s each on 16 vCPUs (Intel Xeon)."]}